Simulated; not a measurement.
{"film": "amorphous In–Ga–Zn oxide (In:Ga:Zn = 4:1:1)", "defect": "a doubly ionised oxygen vacancy", "series": "Oxygen vacancies in whole cells of amorphous In–Ga–Zn oxides, from film to film", "method": "Plane-wave PAW DFT in our DFT code, at the one k-point (¼, ¼, ¼) and at the film's own fixed lattice. r²SCAN found the structures, with the middle of a smooth cutoff at 330 eV in the searches and then at 540 eV. HSE06, DD-PBE0 and HISS are single points at those structures, at 510 eV. DD-PBE0 has 1/ε∞ = 0.257 of exact exchange, by the film's calculated ε∞, and HISS is a double range-separated hybrid. An even number of electrons was relaxed without spin, and then tested for a lower magnetic state in r²SCAN, but not in the hybrids. \"HSE06, relaxed\" has each structure converged again in HSE06. The search alone was at the k-point (½, ½, ½). A site is named by the metals about its O in the perfect film. A vacancy's site is the O's place that is left over when all O are matched to those by the least movement. The vacancy was relaxed at every O, and again with each near O halfway into it. Further starts came from a learned potential, which relaxed nine hard shakes at every O, and annealed the 16 lowest sites for 16 ps at up to 900 K. The neutral vacancy was relaxed at every O and about the lowest ionised forms, with metals drawn together, but had no anneal of its own, which may raise the level. A neutral form counts only if it keeps its electrons, though one that gives them to the conduction band may lie lower. A minimum or a hop wasn't kept if its atoms that move over 0.5 Å (16 or more, for a neutral form) form a chain across the cell, and so join their own images. A glass can relax for good when it's disturbed. So at low or limiting minima the defect was undone and the film relaxed, and any gain of over 0.05 eV was added back there, and at each minimum that is nearer to that film than to the first. That test can miss a gain, so a low site may still owe some of its depth to one. It can also find a gain that a form hadn't taken, which puts that form too high. A vacancy's O was put back in its own place and in other holes, 24 of them for the lowest sites. Hops between those minima were then tried in rounds, the likeliest to carry the flow first, by nudged elastic bands, and each saddle was converged and relaxed down both sides. It gets the lesser of their gains, and lies no lower than either. A converged elastic band also joins its own ends, at its top, and a low one that failed to was run longer, with twice the images. A band can step over a narrow saddle or a gain, or pass through a minimum or a hop that spans the cell, and so may join its ends too low. A minimum's chain across the cell was counted from the first film. But once the search had ended, up to two refused minima of charge +2 were tested further, if they lay over 0.05 eV under the lowest and had no chain as counted from a film that had relaxed for good. Each was kept if it stayed that low after more tests for a gain, and also after allowing for its change against plain vacancies in a cell four times as large. A gain that those tests found was also added back at any kept minimum that is nearer to its film than to every earlier one. The long-range barrier is the top of the lowest way that was found from a site to its own periodic image, over the cell's lowest site, without the zero-point energy. The diffusivity D is that of one defect in equilibrium on the whole periodic network, as the mean of three axes. The search aims at the lowest way in any direction, so D is often that of one channel, which repeats from cell to cell. Rates are from harmonic transition-state theory with quantum modes and no thermal expansion, times Skodje and Truhlar's tunnelling factor for a parabolic barrier. A prefactor is one saddle's rate divided by exp(−barrier/kT), so it includes the zero-point energy, which the barrier leaves out. Every method's rate has r²SCAN's prefactor, in which any other mode within 15 cm⁻¹ of zero counts as 15. The modes are the whole cell's, at the search's settings. A site's share of the time includes its vibrations' free energy, and a rate from the lowest site counts only for that site's share. Only the sites and saddles that matter most were converged at 540 eV, and have their own hybrids and modes. The rest keep the search's energies, moved as those moved on average, though a hybrid can reorder them by a few tenths of an eV. A linear fit of ours, of the hybrids' energies to interatomic distances, then picked any further minima of charge +2 that a hybrid might put under the lowest, and up to three of those were converged too. One was passed over if it lay in another relaxed film, or if its own or a neighbour's undoing showed a gain in r²SCAN, or by that fit one of over half its depth in a hybrid. No value is the fit's. It also picked saddles to converge, where their assumed heights made a hybrid's way across seem too low or too high. A step's free energy is never taken as lower than that of either end. Where unconverged minima more than halved D in that way, the weightiest were converged too. A missed hop would make D too low, and a missed deeper site too high. A real film also has rarer and deeper sites than one cell, and other defects that trap, so fewer defects should move more slowly there. A formation energy has the Fermi level at the same method's conduction edge, with the atoms at rest, counts O from ½O₂ and H from ½H₂, and has Kumagai and Oba's correction for a charge's images, as the mean over the cell's converged structures at that charge. The level is the Fermi level at which the lowest forms that were found at the two charges tie, wherever they lie in the cell. It's counted from that edge, so one in the gap is negative. D is the vacancy's, as the net flow of O that it carries, and not a tracer's. D at the edge is for the Fermi level at the conduction edge, if the ionised vacancy freely becomes the cell's lowest neutral one, which is assumed not to move. That one's hops would raise it, and a lower neutral form would lower it. It leaves out the charge +1, and the change in vibrations between those two. In, Ga and Zn count as bonded to O within 2.65, 2.35 and 2.5 Å, and to H within 2.45, 2.2 and 2.25. A bond to O is broken or made if it passes that by 0.15 Å on both sides.", "film's_making": "The film is modelled by 7 cubic, periodic and stoichiometric cells of 174 atoms, with no surface and no hydrogen of their own. A learned potential cooled each from a melt, at 10 K/ps from 1,900 to 700 K, at no pressure. 1 more of this film's cells was dropped for beginning to crystallise. r²SCAN relaxed the cells to zero pressure, though a cube keeps a shear stress of about 1 GPa, and aged them: it put a vacancy (neutral, and +2) or a proton at each O, or a hydride beside each metal atom, relaxed, undid that and relaxed again, and kept any form that was over 0.04 eV lower with no O–O or metal–metal bond. A wider search can still find lower ones. A sputtered or ALD film isn't made so, and its structure may differ.", "known_errors": "An ionised vacancy's change fills much of so small a cell, so one cell's figures are rough. In six cells of different compositions, r²SCAN's search went on with more starts at every O, about 65% more hops and a longer anneal at 1,000 K. That found a lower way across in three, by 0.10 to 0.32 eV, and moved the barrier by 0.13 eV (root mean square; 9%) and D at 300 °C by 0.9 of a decade. In 12 cells the lowest site and the two weightiest saddles were converged again in a cell eight times as large, in r²SCAN at the lower cutoff and with no new search. The heights of 19 saddles moved by 0.27 eV (root mean square; 19% of the mean barrier), and by up to 0.8, while 5 didn't converge. None of those cells was of lowered density. A minimum that is nearer to several relaxed films than to the first takes the greatest of their gains, which may be too much. At the search's own sites every method takes r²SCAN's gain, which the lowest has in about a third of the cells. Some of a site's depth in a hybrid may be a gain of the film's that r²SCAN lacks. The remaining tests were of single hops in such films. At the full cutoff and with opposite finite differences, 12 hops' r²SCAN prefactors moved by 0.08 of a decade (root mean square; 20%), but the harmonic approximation itself wasn't tested. At the same structures, 31 r²SCAN barriers differed in VASP by 0.05 eV (root mean square; 6%). Against the RPA at the same structures, 36 barriers of defects with H were on average 12% lower in r²SCAN, and 7 to 8% in HSE06 and DD-PBE0, while HISS's scattered by 12%. For 24 of bare vacancies, the root mean square difference was 5% in HSE06 and DD-PBE0, 10% in r²SCAN and 14% in HISS.", "lab_check": "We found no measured barrier or rate that is known to be this defect's, so these values are unchecked. Models of films' anneals and transistors' drift that were built on like calculations have missed their tests against measurements.", "cell": {"name": "cell 1", "atoms": "In48 Ga12 Zn12 O102", "side_Å": 13.16, "film's_density_g/cm³": 6.37, "defects_per_cm³": "4e+20"}, "search": "732 relaxations and 630 tried hops gave 503 minima and 320 saddles that were kept. Of those, 8 sites and 13 tops were converged at 540 eV and kept, which in r²SCAN at 300 °C have 83% of the defect's time and 96% of the resistance. The main ones are given.", "lowest_sites": [{"site": "O 153 (In4)", "film's_change": {"furthest_move": "O by 1.76 Å", "move_over_0.5_Å": "14 O, 5 In, 4 Zn and 1 Ga", "bonds_broken": "6 In–O, 2 Ga–O and 4 Zn–O", "bonds_made": "12 In–O, 1 Ga–O and 5 Zn–O"}, "over_the_lowest_eV": {"r²SCAN": 0.0, "HSE06": 0.0, "DD-PBE0": 0.0, "HISS": 0.0, "HSE06, relaxed": 0.0}, "share_of_the_defect's_time_in_r²SCAN": {"100 °C": "36%", "400 °C": "13%"}, "notes": ["Here or in a minimum beside it the film itself has relaxed for good, for which 0.17 eV, from the search, was added to every method's energy."]}, {"site": "O 153 (In4)", "film's_change": {"furthest_move": "O by 1.76 Å", "move_over_0.5_Å": "14 O, 5 In, 4 Zn and 1 Ga", "bonds_broken": "7 In–O, 2 Ga–O and 4 Zn–O", "bonds_made": "11 In–O, 1 Ga–O and 5 Zn–O"}, "over_the_lowest_eV": {"r²SCAN": 0.02, "HSE06": 0.02, "DD-PBE0": 0.03, "HISS": 0.07, "HSE06, relaxed": 0.0}, "share_of_the_defect's_time_in_r²SCAN": {"100 °C": "19%", "400 °C": "8%"}, "notes": ["Converging it again in HSE06 moved an atom by 0.5 Å, to the same structure as another site, so the two count once in relaxed HSE06.", "Here or in a minimum beside it the film itself has relaxed for good, for which 0.17 eV, from the search, was added to every method's energy."]}], "lowest_way_across_in_r²SCAN": {"steps": 10, "sites": "O 81 (In3Zn), O 96 (In3Ga), O 147 (In3Ga), O 164 (In2Zn), O 121 (InZn3), O 81 (In3Zn)"}, "limiting_steps": [{"step": "O moves into the vacancy", "top": "a saddle", "sites": ["In3Ga", "In2Zn"], "O_moves_Å": 2.11, "film's_change": {"furthest_move": "O by 2.11 Å", "move_over_0.5_Å": "11 O, 1 Zn and 2 In", "bonds_broken": "8 In–O and 2 Zn–O", "bonds_made": "4 In–O, 2 Ga–O and 1 Zn–O"}, "moving_O's_metals": "In at 1.97 Å (6 O), In at 1.99 Å (6 O)", "imaginary_wavenumber_cm⁻¹": 180, "over_the_lowest_site_eV": {"r²SCAN": 1.47, "DD-PBE0": 1.83}, "prefactor_from_r²SCAN's_lowest_site_THz": {"100 °C": 290000.0, "200 °C": 160000.0, "300 °C": 110000.0, "400 °C": 91000.0}, "share_of_the_network's_resistance_in_r²SCAN": {"100 °C": "71%", "400 °C": "40%"}, "notes": ["Converging it again in HSE06 moved an atom by 0.7 Å, to another structure, so that has no value."]}, {"step": "the film rearranges about the defect", "top": "a shallow minimum, from which the path falls with no saddle", "sites": ["In3Zn"], "O_moves_Å": 1.45, "film's_change": {"furthest_move": "O by 1.45 Å", "move_over_0.5_Å": "5 O, 1 Ga and 1 In", "bonds_broken": "2 In–O and 1 Zn–O", "bonds_made": "2 In–O and 1 Ga–O"}, "moving_O's_metals": "Ga at 2.05 Å (4 O), In at 2.23 Å (5 O), In at 2.27 Å (6 O), In at 2.29 Å (5 O)", "over_the_lowest_site_eV": {"r²SCAN": 1.25, "HSE06": 1.43, "DD-PBE0": 1.45, "HSE06, relaxed": 1.35}, "share_of_the_network's_resistance_in_r²SCAN": {"100 °C": "14%", "400 °C": "23%"}}, {"step": "the film rearranges about the defect", "top": "a shallow minimum, from which the path falls with no saddle", "sites": ["In3Zn"], "O_moves_Å": 1.41, "film's_change": {"furthest_move": "O by 1.41 Å", "move_over_0.5_Å": "2 O and 1 Ga", "bonds_broken": "1 In–O and 2 Zn–O", "bonds_made": "2 In–O and 1 Ga–O"}, "moving_O's_metals": "Ga at 2.05 Å (4 O), In at 2.23 Å (5 O), In at 2.27 Å (6 O), In at 2.29 Å (5 O)", "over_the_lowest_site_eV": {"r²SCAN": 1.25, "HSE06": 1.43, "DD-PBE0": 1.45, "HSE06, relaxed": 1.35}, "share_of_the_network's_resistance_in_r²SCAN": {"100 °C": "14%", "400 °C": "23%"}}, {"step": "O moves into the vacancy", "top": "a saddle", "sites": ["InZn3", "In3Zn"], "O_moves_Å": 1.78, "film's_change": {"furthest_move": "O by 1.78 Å", "move_over_0.5_Å": "2 O", "bonds_broken": "1 In–O and 1 Zn–O", "bonds_made": "1 Zn–O"}, "moving_O's_metals": "Zn at 1.93 Å (4 O), In at 2.08 Å (5 O), In at 2.38 Å (6 O)", "imaginary_wavenumber_cm⁻¹": 85, "over_the_lowest_site_eV": {"r²SCAN": 1.42, "HSE06": 1.71, "DD-PBE0": 1.74, "HSE06, relaxed": 1.65}, "prefactor_from_r²SCAN's_lowest_site_THz": {"100 °C": 1100.0, "200 °C": 650.0, "300 °C": 490.0, "400 °C": 410.0}, "share_of_the_network's_resistance_in_r²SCAN": {"100 °C": "1%", "400 °C": "1%"}, "sets_the_barrier_in": ["r²SCAN"]}, {"step": "O moves into the vacancy", "top": "a saddle", "sites": ["In3", "In2Ga"], "O_moves_Å": 2.29, "film's_change": {"furthest_move": "O by 2.29 Å", "move_over_0.5_Å": "8 O and 1 In", "bonds_broken": "2 In–O and 1 Ga–O", "bonds_made": "3 In–O and 1 Ga–O"}, "moving_O's_metals": "Ga at 1.80 Å (4 O), In at 2.12 Å (5 O), Zn at 2.16 Å (5 O)", "imaginary_wavenumber_cm⁻¹": 76, "over_the_lowest_site_eV": {"r²SCAN": 1.45, "HSE06": 1.37, "DD-PBE0": 1.37, "HISS": 1.38, "HSE06, relaxed": 1.37}, "prefactor_from_r²SCAN's_lowest_site_THz": {"100 °C": 4.6, "200 °C": 5.1, "300 °C": 5.4, "400 °C": 5.6}, "share_of_the_network's_resistance_in_r²SCAN": {"100 °C": "0%", "400 °C": "0%"}, "sets_the_barrier_in": ["HSE06, relaxed"], "notes": ["Here or in a minimum beside it the film itself has relaxed for good, for which 0.17 eV, from the search, was added to every method's energy."]}, {"step": "O moves into the vacancy", "top": "a saddle", "sites": ["In2Zn", "In3Ga"], "O_moves_Å": 1.93, "film's_change": {"furthest_move": "O by 1.93 Å", "move_over_0.5_Å": "2 O and 1 Zn", "bonds_broken": "1 In–O, 2 Ga–O and 2 Zn–O", "bonds_made": "2 In–O and 2 Zn–O"}, "moving_O's_metals": "In at 1.99 Å (6 O), In at 2.00 Å (6 O)", "imaginary_wavenumber_cm⁻¹": 114, "over_the_lowest_site_eV": {"r²SCAN": 1.26, "HSE06": 1.38, "DD-PBE0": 1.41, "HSE06, relaxed": 1.34}, "prefactor_from_r²SCAN's_lowest_site_THz": {"100 °C": 1800.0, "200 °C": 1300.0, "300 °C": 1000.0, "400 °C": 910.0}, "share_of_the_network's_resistance_in_r²SCAN": {"100 °C": "0%", "400 °C": "0%"}, "sets_the_barrier_in": ["HSE06", "DD-PBE0"]}, {"step": "O moves into the vacancy", "top": "a saddle", "sites": ["In2Zn", "Ga2Zn"], "O_moves_Å": 2.37, "film's_change": {"furthest_move": "O by 2.37 Å", "move_over_0.5_Å": "5 O and 2 Zn", "bonds_broken": "1 In–O, 2 Ga–O and 2 Zn–O", "bonds_made": "3 In–O and 2 Zn–O"}, "moving_O's_metals": "Zn at 1.90 Å (4 O), In at 2.07 Å (5 O), Zn at 2.11 Å (4 O), In at 2.59 Å (6 O)", "atoms_within_3.5_Å_of_the_moving_O_xyz": "O 0.00 0.00 0.00; Zn 1.24 -0.37 1.40; In -1.04 -1.22 -1.31; Zn -0.58 1.87 -0.79; In 2.04 -0.01 -1.60; O -2.16 0.73 -1.39; O 2.69 0.56 0.31; O 1.31 2.07 -1.45; O 0.39 -0.56 -2.78; In -3.04 0.26 0.69; O 1.36 -2.34 1.86; O -0.92 -3.13 -0.46; O 1.01 -0.11 3.29", "imaginary_wavenumber_cm⁻¹": 79, "over_the_lowest_site_eV": {"r²SCAN": 1.33, "HSE06": 1.42, "DD-PBE0": 1.44, "HSE06, relaxed": 1.38}, "prefactor_from_r²SCAN's_lowest_site_THz": {"100 °C": 140.0, "200 °C": 120.0, "300 °C": 110.0, "400 °C": 99.0}, "share_of_the_network's_resistance_in_r²SCAN": {"100 °C": "0%", "400 °C": "0%"}, "sets_the_barrier_in": ["HISS"]}], "long-range_barrier_eV": {"r²SCAN": 1.42, "HSE06": 1.38, "DD-PBE0": 1.41, "HISS": 1.79, "HSE06, relaxed": 1.37}, "its_range_across_methods": {"eV": 0.42, "percent_of_their_mean": 28}, "that_barrier_plus_the_lowest_site's_formation_energy_eV": {"r²SCAN": 2.56, "HSE06": 2.56, "DD-PBE0": 3.23, "HISS": 3.61, "HSE06, relaxed": 2.67}, "plainly_relaxed_vacancies_over_the_lowest_site_in_r²SCAN_eV": {"least": 0.2, "median": 1.64}, "level_(+2/0)_between_the_lowest_forms,_from_the_conduction_edge_eV": {"r²SCAN": 0.76, "HSE06": 0.62, "DD-PBE0": 0.31, "HISS": 0.49, "HSE06, relaxed": 0.56}, "diffusivity": {"100 °C": {"log10_of_D_in_cm²/s": {"r²SCAN": -17.2, "HSE06": -20.4, "DD-PBE0": -20.5, "HISS": -23.9, "HSE06, relaxed": -20.3}, "range_in_decades": 6.7, "log10_of_D_at_the_edge": "the same"}, "200 °C": {"log10_of_D_in_cm²/s": {"r²SCAN": -13.7, "HSE06": -16.3, "DD-PBE0": -16.5, "HISS": -19.1, "HSE06, relaxed": -16.1}, "range_in_decades": 5.3, "log10_of_D_at_the_edge": "the same"}, "300 °C": {"log10_of_D_in_cm²/s": {"r²SCAN": -11.6, "HSE06": -13.6, "DD-PBE0": -13.8, "HISS": -16.0, "HSE06, relaxed": -13.3}, "range_in_decades": 4.4, "log10_of_D_at_the_edge": "the same"}, "400 °C": {"log10_of_D_in_cm²/s": {"r²SCAN": -10.1, "HSE06": -11.6, "DD-PBE0": -11.8, "HISS": -13.8, "HSE06, relaxed": -11.4}, "range_in_decades": 3.7, "log10_of_D_at_the_edge": "the same"}}, "Arrhenius_fit_of_D": {"activation_energy_eV": {"r²SCAN": 1.18, "HSE06": 1.46, "DD-PBE0": 1.44, "HISS": 1.67, "HSE06, relaxed": 1.48}, "log10_of_D0_in_cm²/s": {"r²SCAN": -1.3, "HSE06": -0.7, "DD-PBE0": -1.0, "HISS": -1.3, "HSE06, relaxed": -0.3}}, "notes": ["In the search, the defect was undone at 36 minima of charge +2, and gains of up to 0.17 eV were added back at 52 of all 503.", "Of the minima that held D down, 1 was converged and kept.", "At 3 of the converged sites and tops the run in relaxed HSE06 failed or moved away, so the HSE06 single point stands in, plus the others' mean change on relaxing."], "run_times": ["rough r²SCAN relaxations of a search, in our DFT code, 14 runs (174 atoms): 30 to 307 s each on 8 vCPUs (AMD EPYC).", "rough r²SCAN searches for saddles, from guesses or nudged elastic bands, with their descents, in our DFT code, 207 runs (173 atoms): 38 to 188 s each on one H200.", "rough r²SCAN relaxations of a search, in our DFT code, 144 runs (174 atoms): 9 to 43 s each on one H200.", "rough r²SCAN relaxations of a search, in our DFT code, 6 runs (174 atoms): 22 to 27 s each on one H100.", "rough r²SCAN searches for saddles, from guesses or nudged elastic bands, with their descents, in our DFT code, 3 runs (173 atoms): 61 to 118 s each on one H100.", "rough r²SCAN nudged elastic bands with twice the images, and their saddles and descents, in our DFT code, 2 runs (173 atoms): 61 to 82 s each on one H200.", "r²SCAN relaxation and single point, in our DFT code, 9 runs (173 atoms): 12 to 23 s each on one H200.", "single points in HSE06, DD-PBE0, HISS, with the search for lower states, in our DFT code, 18 runs (173 atoms): 39 to 72 s each on one H200.", "HSE06 relaxation and single point, in our DFT code, 9 runs (173 atoms): 24 to 38 s each on one H200.", "the whole cell's rough r²SCAN force constants, by finite differences, in our DFT code, 5 runs (173 atoms): 147 to 160 s each on one H100.", "the whole cell's rough r²SCAN force constants, by finite differences, in our DFT code, 14 runs (173 atoms): 125 to 177 s each on one H200.", "r²SCAN saddle search and single point, in our DFT code, 9 runs (173 atoms): 13 to 17 s each on one H200.", "HSE06 saddle search and single point, in our DFT code, 9 runs (173 atoms): 32 to 59 s each on one H200.", "the molecule O₂ in each method, in our DFT code (2 atoms): 58 s on one H200.", "r²SCAN saddle search and single point, in our DFT code, 2 runs (173 atoms): 205 to 468 s each on 8 vCPUs (AMD EPYC, Intel Xeon).", "single points in HSE06, DD-PBE0, HISS, with the search for lower states, in our DFT code, 3 runs (173 atoms): 42 to 61 s each on one H100.", "HSE06 saddle search and single point, in our DFT code, 2 runs (173 atoms): 38 to 39 s each on one H100.", "r²SCAN relaxation and single point, in our DFT code (173 atoms): 217 s on 8 vCPUs (AMD EPYC).", "HSE06 relaxation and single point, in our DFT code (173 atoms): 26 s on one H100."]}